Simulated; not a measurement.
{"property": "local vibrational modes of a defect", "host": "monoclinic HfO₂", "formula": "HfO2", "defect": "C on a site of O paired with Ti on a site of Hf", "symbol": "C_O–Ti_Hf", "charge": "+4", "space_group_of_the_host": "P2_1/c", "series": ["Local modes of C on a site of O paired with another defect, in monoclinic HfO₂", "Local modes of C_O–Ti_Hf in monoclinic HfO₂, by charge", "Local modes of C_O–Ti_Hf(+4) across hosts"], "method": "Every value is calculated by DFT, and not measured, in the plane-wave PAW program VASP 6.6.1, and is in the meta-GGA r²SCAN unless it's under another method's name. The cell has 96 sites, on the lattice of r²SCAN in our DFT code, with one mean-value k-point, a cutoff of 500 eV and the PAW files C_GW_new, Hf_sv_GW, O_GW_new and Ti_sv_GW. Its charge has a uniform background, and its forces no correction for that. Each run began with a rough one in PBEsol, from neutral atoms, whose mismatch in charge can set off a BRMIX warning there. The form and spin that it starts from were the lowest at this charge in HSE06, in a search of many sites, shapes and spins in our DFT code, on an earlier build, in which this charge is stable for some Fermi levels. That leaves out states whose carrier spreads into the host's bands. Such a search misses a lower form in about 4% of cases. r²SCAN relaxed that start, and moved the light atom (C#1) by ±0.02 Å along three axes. The other force constants began as the perfect supercell's in r²SCAN, with guessed springs for new bonds. Those that a local mode needs were then calculated, by further moves along it, until at least 95% of it lay along calculated moves. That analysis is by our own code. To compare methods, the screened hybrid HSE06 and the GGAs PBEsol and RPBE were each set to relax the defect in that cell, and to move it there along the highest of those modes, up to three (only the highest of a degenerate set), allowing for a small change in their shape. All keep that one lattice. Each method's own would change its values. There is no dispersion term, spin–orbit coupling, temperature or zero-point expansion of the lattice.", "lab_check": "For modes of heavier atoms, r²SCAN passed a check against 45 measured lines in semiconductors, with none in an oxide. It found no mode for one. Its harmonic values of the rest were 2.0% off on average and 9% at worst, and its changes between defects in one host were 8% off, with the right sign in 269 of the 270 that were over 3%. HSE06 was about 2% off, and PBEsol and RPBE 3 to 4% too low. Over both H and heavier atoms, 45 isotope shifts were 4.6% off. Most of the measured lines were read in abstracts, reviews and tables, and no mode in a gap of the host's bands was among them.", "known_error": "In 95 defects in oxides, nitrides and other crystals with wide gaps, a cell of about twice this size changed local modes by 0.5% on average and 2.6% at most, but for one that relaxed otherwise. A 2×2×2 k-mesh changed those of about 120 defects by 0.2% on average and 3% at most. Harder PAW files at 950 eV changed 115 defects' modes by 0.5% on average and 7% at most. Moving every atom changed three defects' by at most 0.2%. A mode near a band's edge can count as local in one cell and not in another, and one can be missed if it's weakly localised, above all in a gap, or if it lies mostly on a displaced neighbour. Under 1,000 cm⁻¹ HSE06's values, which come from its forces, are now and then rough. ", "definitions": "A local mode here lies outside the perfect crystal's phonon bands (over 1% above their top, or in a gap and 2.5% clear of them), and has at least 30% of its kinetic energy on the light atoms and their neighbours. The defect's other atoms may have modes of their own, which are given apart, and only where they were calculated and lie over 2% above the bands. The point group is that of the atoms within about 3 Å of the defect, to 0.05 Å. Modes that it makes degenerate are given as one, at their mean, since the cell's shape and its k-points can split them, and can lower the point group too. Wavenumbers are harmonic unless they're called anharmonic, and are for each element's commonest isotope. Whether a mode shows in infrared absorption or Raman scattering isn't calculated. A light atom's force constants and own wavenumbers are with every other atom held, along its three principal axes, and aren't lines of a spectrum. Its quartiles are those of the wavenumbers among which its kinetic energy along that axis is shared once all atoms move. Inside the host's bands these are rough, since they rest mostly on the perfect crystal's force constants, and are no sharp lines. A small v is a vacancy.", "structure_in_r²SCAN": {"shape": "One C lies between the sites, with 2 O at 1.29 to 1.34 Å and 2 Hf at 2.37 to 2.62 Å. One Ti lies 0.31 Å from a 7-fold site of Hf, with 6 O at 1.85 to 2.21 Å. A 3-fold site of O is empty, 2.09 Å from the C and 2.33 Å from the Ti. Those two atoms are 2.95 Å apart.", "point_group": "C1", "atoms_Å": {"C#1": "0.000 0.000 0.000", "O#2": "0.135 0.790 -1.010", "O#3": "0.601 -1.173 -0.239", "Hf#4": "-1.388 0.085 1.918", "Hf#5": "2.285 -0.187 -1.268", "Ti#6": "-1.066 2.631 -0.796"}, "largest_force_left_eV/Å": 0.01}, "electrons_in_r²SCAN": {"net_spin_μB": 0, "least_gap_within_one_spin_at_the_k_point_eV": 3.23, "energies_of_other_net_spins_above_it_unrelaxed_eV": {"2 μB": 2.77}}, "top_of_the_host's_phonon_bands_in_r²SCAN": "820 cm⁻¹, from the force constants of a perfect cell of 144 sites. Those lack the long-range field of the longest longitudinal optical waves, which may lie higher, or in a gap. Without that field a gap among the optical bands can also close, and a mode in it then isn't listed.", "local_modes": [{"r²SCAN_wavenumber_cm⁻¹": 1346, "degeneracy": 1, "lies": "64% above the host's phonon bands", "motion": "It mainly stretches O#2–C#1.", "shares_of_its_kinetic_energy": {"C#1": 0.61, "O#2": 0.35, "O#3": 0.03}, "moves_for_a_longest_of_1": {"C#1": "-0.28 -0.31 0.91", "O#2": "0.08 0.38 -0.54", "O#3": "0.10 -0.12 -0.09"}, "changes_of_bonds_with_those_moves": {"C#1–O#2": 1.59, "C#1–O#3": 0.18, "C#1–Hf#4": -0.9, "C#1–Hf#5": 0.67}, "isotopes_in_r²SCAN": [{"change": "¹³C in place of ¹²C at C#1", "wavenumber_cm⁻¹": 1313, "shift_cm⁻¹": -32.1}, {"change": "¹⁸O in place of ¹⁶O at O#2", "wavenumber_cm⁻¹": 1319, "shift_cm⁻¹": -26.4}], "by_method_cm⁻¹": {"r²SCAN": 1346, "HSE06": 1407, "PBEsol": 1325, "RPBE": 1319, "r²SCAN with harder PAW files at 950 eV": 1351}, "methods'_range_as_%_of_their_mean": 6.5}, {"r²SCAN_wavenumber_cm⁻¹": 1140, "degeneracy": 1, "lies": "39% above the host's phonon bands", "motion": "It mainly stretches O#3–C#1.", "shares_of_its_kinetic_energy": {"C#1": 0.68, "O#3": 0.27, "O#2": 0.03}, "moves_for_a_longest_of_1": {"C#1": "-0.49 0.86 0.14", "O#2": "0.05 -0.15 0.05", "O#3": "0.27 -0.46 -0.12"}, "changes_of_bonds_with_those_moves": {"C#1–O#2": -0.5, "C#1–O#3": 1.55, "C#1–Hf#4": -0.43, "C#1–Hf#5": 0.55}, "isotopes_in_r²SCAN": [{"change": "¹³C in place of ¹²C at C#1", "wavenumber_cm⁻¹": 1110, "shift_cm⁻¹": -30.2}, {"change": "¹⁸O in place of ¹⁶O at O#3", "wavenumber_cm⁻¹": 1123, "shift_cm⁻¹": -17.1}], "by_method_cm⁻¹": {"r²SCAN": 1140, "HSE06": 1211, "PBEsol": 1141, "RPBE": 1121, "r²SCAN with harder PAW files at 950 eV": 1145}, "methods'_range_as_%_of_their_mean": 7.9}, {"r²SCAN_wavenumber_cm⁻¹": 837, "degeneracy": 1, "lies": "2% above the host's phonon bands, but so near them that the longest longitudinal optical waves, which the cell lacks, may reach it", "shares_of_its_kinetic_energy": {"O#3": 0.43, "O#2": 0.39, "C#1": 0.12}, "moves_for_a_longest_of_1": {"C#1": "0.31 -0.04 -0.52", "O#2": "-0.33 0.88 -0.09", "O#3": "0.08 -0.82 0.56"}, "changes_of_bonds_with_those_moves": {"C#1–O#2": 0.16, "C#1–O#3": 0.39, "C#1–Hf#4": 0.61, "C#1–Hf#5": -0.53}, "isotopes_in_r²SCAN": [{"change": "¹³C in place of ¹²C at C#1", "wavenumber_cm⁻¹": 833, "shift_cm⁻¹": -4.2}], "by_method_cm⁻¹": {"r²SCAN": 837, "HSE06": 853, "PBEsol": 811, "RPBE": 818, "r²SCAN with harder PAW files at 950 eV": 840}, "methods'_range_as_%_of_their_mean": 5.0}], "light_atoms_in_r²SCAN": [{"atom": "C#1", "neighbours_Å": {"O#2": 1.289, "O#3": 1.34, "Hf#4": 2.369, "Hf#5": 2.62}, "principal_axes": [{"axis": "-0.33 -0.24 0.91", "force_constant_eV/Å²": 53.8, "own_wavenumber_cm⁻¹": 1104, "quartiles_cm⁻¹": [530, 1350, 1350]}, {"axis": "-0.49 0.87 0.05", "force_constant_eV/Å²": 41.5, "own_wavenumber_cm⁻¹": 970, "quartiles_cm⁻¹": [490, 1140, 1140]}, {"axis": "0.81 0.43 0.40", "force_constant_eV/Å²": 11.9, "own_wavenumber_cm⁻¹": 520, "quartiles_cm⁻¹": [430, 560, 590]}]}], "bonds_by_method_Å": {"mean from C#1 to O#2 and O#3": {"r²SCAN": 1.314, "HSE06": 1.304, "PBEsol": 1.318, "RPBE": 1.324, "r²SCAN with harder PAW files at 950 eV": 1.313}}, "host_crystal": {"primitive_cell_Å": ["5.1136 0.0000 -0.0068", "0.0000 5.1816 0.0000", "-0.8647 0.0000 5.2237"], "supercell_matrices": {"96 sites": [[0, 0, -2], [2, 0, 1], [-1, -2, 0]]}}, "run_times": ["r²SCAN relaxation, force constants and local modes, in VASP, in the small cell (96 atoms): 3,799 s on 16 vCPUs (AMD EPYC).", "HSE06 relaxation and displacements, in VASP, in the small cell (96 atoms): 9,708 s on 32 vCPUs (AMD EPYC).", "PBEsol relaxation and displacements, in VASP, in the small cell (96 atoms): 765 s on 16 vCPUs (Intel Xeon).", "RPBE relaxation and displacements, in VASP, in the small cell (96 atoms): 1,639 s on 16 vCPUs (Intel Xeon).", "r²SCAN relaxation and displacements, in VASP, in the small cell, with harder PAW files at 950 eV (96 atoms): 7,535 s on 16 vCPUs (AMD EPYC).", "r²SCAN single point at another spin, in VASP, in the small cell (96 atoms): 323 s on 32 vCPUs (AMD EPYC)."]}